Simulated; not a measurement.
{"material": "Cm ScAl₃N₄(010) [wurtzite (11-20)] on F-43m GaAs(110)", "family": "junctions of semiconductors and insulators", "design": {"substrate": "GaAs", "film": "ScAl3N4", "fit": 1}, "method": "One abrupt interface between two stoichiometric slabs in vacuum, at 0 K, with the film strained to the substrate. Indices are on the axes of each space group's standard setting. Each crystal was relaxed beforehand in r²SCAN+rVV10 in VASP. The learned potential PET-MAD ranked its faces and endings, and with D3 chose the arrangement, and but for magnetic metals and some other magnets set the film's thinning and inner displacements and each slab's far face, which DFT holds as they are. r²SCAN+rVV10 in our DFT code (PAW, 480 eV, dipole correction) relaxed up to 6 Å on each side of the interface, and the same atoms of each slab alone, for up to three pairs of endings. The values are those of the pair with the highest work of separation less the cost of its two cuts, which is the potential's less what the bare slabs gain in DFT. Band edges are those of the unstrained bulk crystals in HSE06, plus any spin–orbit shift from r²SCAN in VASP, lined up by the atoms' potentials in each slab's middle, and followed to the interface along any field there.", "check_against_measurements": {"summary": "The valence offsets were compared with published measurements on 103 pairs, whatever face was measured, and the conduction offsets on 40, many of them derived from measured gaps. They were 0.91 and 0.93 eV off (root mean square). Half of the valence offsets were within 0.38 eV, but 19 missed by over 1 eV, and the worst by 3.9 eV. Sorted afterwards, those with a face that is said to be made neutral by a partly filled plane, or with a warning of a field, did no better than predicting no change, and those with a gap of over 6 eV were about 1.2 eV off. The work and the dipole are unchecked. About a fifth of the library was added after this comparison: most of its magnets, ordered alloys and semimetals, every crystal of over 24 atoms, and those with Pr, Nd or a noble gas.", "properties": {"valence offset": {"bar": "missed, with a mean error in a change of 0.92 eV, against a bar of 0.35 and 1.76 for predicting no change", "least_change_taken_as_resolved": "0.95 eV"}, "conduction offset": {"bar": "missed, with a mean error in a change of 0.70 eV, against a bar of 0.35 and 1.42 for predicting no change", "least_change_taken_as_resolved": "0.95 eV"}}}, "known_limit": "Our DFT code often warns that a k-mesh, which is shifted off Γ, lacks the crystal's symmetry. For 107 bulk crystals with that warning, the HSE06 gaps were within 0.1 eV of VASP's. Its effect on the slabs is untested.", "warnings": ["ScAl₃N₄ is a small ordered cell, which stands for a crystal whose mixed atoms are usually disordered. Its gap and band edges may differ from a random one's by a few tenths of an eV.", "Nothing tests how far the two crystals would react in time, or whether this interface could be grown. Other faces, endings or oxygen contents can give very different values."], "substrate": {"formula": "GaAs", "space_group": "F-43m", "lattice_lengths_A": [5.65, 5.65, 5.65], "face": "(110)", "cells_in_the_ending": 1, "outer_planes_before_relaxing": "GaAs, GaAs at 2.0 Å", "on_the_relaxed_bare_face": "each element's outermost atom lies at a depth of 0.0 Å for As and 0.7 Å for Ga", "hse06_gap_eV": 1.31, "r2scan_rvv10_gap_without_spin_orbit_coupling_eV": 1.02, "spin_orbit_coupling_included": true, "bare_ionisation_energy_eV": 5.17, "bare_electron_affinity_eV": 3.86}, "film": {"formula": "ScAl3N4", "space_group": "Cm", "lattice_lengths_A": [11.554, 3.202, 5.592], "face": "(010)", "cells_in_the_ending": 1, "outer_planes_before_relaxing": "ScAl₃N₄, ScAl₃N₄ at 1.6 Å", "on_the_relaxed_bare_face": "each element's outermost atom lies at a depth of 0.0 Å for Sc, 0.1 Å for N and 0.4 Å for Al", "note": "The lattice lengths are the unstrained crystal's, and the bare levels the strained film's.", "hse06_gap_eV": 5.04, "r2scan_rvv10_gap_without_spin_orbit_coupling_eV": 4.23, "spin_orbit_coupling_included": false, "bare_ionisation_energy_eV": 6.04, "bare_electron_affinity_eV": 1.0}, "fit": "2 cells of ScAl₃N₄(010) on 5 of GaAs(110), with [001] along [001], in 112.9 Å² and 312 atoms; the film is strained by +1.0% and −1.2% in the plane and +0.2% along its normal", "values": {"valence_offset_eV": -2.18, "conduction_offset_eV": 1.55, "work_of_separation_J_per_m2": 1.08, "shortest_distance_across_A": 1.91, "interface_dipole_eV": -1.31, "alignment": "straddling (type I), with the lower conduction edge in GaAs and the higher valence edge in GaAs"}, "standard_errors": {}, "definitions": {"valence_offset_eV": "The film's valence edge less the substrate's.", "conduction_offset_eV": "The film's conduction edge less the substrate's.", "work_of_separation_J_per_m2": "The energy to part the interface into two relaxed slabs, with the film still strained.", "shortest_distance_across_A": "The shortest distance between an atom of the substrate and one of the film.", "interface_dipole_eV": "How far joining raises the film's levels against the substrate's, from where a common vacuum level puts them."}, "search": ["the learned potential PET-MAD, with D3's dispersion, relaxed 32 placings, and has a work of separation of 1.06 J/m² for this one", "GaAs ends, before relaxing and in one cell of its face, in GaAs, GaAs at 2.0 Å", "ScAl₃N₄ ends, before relaxing and in one cell of its face, in ScAl₃N₄, ScAl₃N₄ at 1.6 Å", "ScAl₃N₄'s indices are on its ordered cell's axes, and its (010) is the (11-20) face of its parent wurtzite"], "other_endings": [], "bonding": "shortest distance across 1.91 Å (N–Ga, the film's atom first); contacts within 1.17 times their covalent radii and 0.7 Å of both atoms' shortest: N–Ga 3.5 per nm² at 1.91–2.02 Å, N–As 0.9 per nm² at 1.97 Å, Al–Ga 1.8 per nm² at 2.38–2.71 Å, Al–As 2.7 per nm² at 2.57–2.78 Å, Sc–As 1.8 per nm² at 2.60–2.78 Å", "structure": {"cell_A": [[0.0, 5.65, 0.0], [-19.975, 0.0, 0.0], [0.0, 0.0, 56.0]], "symbols": "Ga As Ga As Ga As Ga As Ga As Ga As Ga As Ga As Ga As Ga As Ga As Ga As Ga As Ga As Ga As Ga As Ga As Ga As Ga As Ga As Ga As Ga As Ga As Ga As Ga As Ga As Ga As Ga As Ga As Ga As Ga As Ga As Ga As Ga As Ga As Ga As Ga As Ga As Ga As Ga As Ga As Ga As Ga As Ga As Ga As Ga As Ga As Ga As Ga As Ga As Ga As Ga As Ga As Ga As Ga As Ga As Ga As Ga As Ga As Ga As Sc Al Al Al N N N N Sc Al Al Al N N N N Sc Al Al Al N N N N Sc Al Al Al N N N N Sc Al Al Al N N N N Sc Al Al Al N N N N Sc Al Al Al N N N N Sc Al Al Al N N N N Sc Al Al Al N N N N Sc Al Al Al N N N N Sc Al Al Al N N N N Sc Al Al Al N N N N Sc Al Al Al N N N N Sc Al Al Al N N N N Sc Al Al Al N N N N Sc Al Al Al N N N N Sc Al Al Al N N N N Sc Al Al Al N N N N Sc Al Al Al N N N N Sc Al Al Al N N N N Sc Al Al Al N N N N Sc Al Al Al N N N N Sc Al Al Al N N N N Sc Al Al Al N N N N", "substrate_atoms": 120, "positions_from_the_learned_potential_A": [[-13.99, 2.42, 7.72], [-15.99, 1.23, 7.05], [-15.98, 0.01, 9.21], [-13.98, 4.25, 9.31], [-13.98, 2.81, 11.3], [-15.98, 1.39, 11.27], [-15.98, 0.0, 13.28], [-13.98, 4.24, 13.28], [-13.98, 2.82, 15.28], [-15.98, 1.41, 15.28], [-15.98, 0.0, 17.28], [-13.98, 4.24, 17.28], [-13.98, 2.82, 19.28], [-15.98, 1.41, 19.28], [-15.98, 0.0, 21.27], [-13.98, 4.24, 21.27], [-13.98, 2.82, 23.27], [-15.98, 1.41, 23.27], [-15.94, 5.65, 25.28], [-13.96, 4.24, 25.3], [-14.1, 2.96, 27.4], [-16.0, 1.41, 27.28], [-16.65, 0.11, 29.26], [-14.16, 4.54, 29.29], [-9.99, 2.42, 7.72], [-11.99, 1.23, 7.05], [-11.99, 0.01, 9.21], [-9.99, 4.25, 9.31], [-9.99, 2.81, 11.3], [-11.99, 1.39, 11.27], [-11.98, 0.0, 13.28], [-9.99, 4.24, 13.28], [-9.99, 2.82, 15.28], [-11.98, 1.41, 15.28], [-11.98, 0.0, 17.28], [-9.99, 4.24, 17.28], [-9.99, 2.82, 19.28], [-11.98, 1.41, 19.28], [-11.98, 0.0, 21.27], [-9.99, 4.24, 21.27], [-9.99, 2.82, 23.27], [-11.98, 1.41, 23.27], [-12.01, 0.09, 25.36], [-10.0, 4.31, 25.33], [-10.0, 2.97, 27.37], [-11.99, 1.57, 27.43], [-12.1, 0.07, 29.37], [-9.96, 4.21, 29.61], [-6.0, 2.42, 7.72], [-8.0, 1.23, 7.05], [-7.99, 0.01, 9.21], [-6.0, 4.25, 9.31], [-5.99, 2.81, 11.3], [-7.99, 1.39, 11.27], [-7.99, 0.0, 13.28], [-5.99, 4.24, 13.28], [-5.99, 2.82, 15.28], [-7.99, 1.41, 15.28], [-7.99, 0.0, 17.28], [-5.99, 4.24, 17.28], [-5.99, 2.82, 19.28], [-7.99, 1.41, 19.28], [-7.99, 0.0, 21.27], [-5.99, 4.24, 21.27], [-5.99, 2.82, 23.27], [-7.99, 1.41, 23.27], [-7.98, 0.05, 25.3], [-6.01, 4.23, 25.3], [-5.93, 2.92, 27.38], [-8.01, 1.55, 27.26], [-7.7, 0.23, 29.24], [-5.94, 4.32, 29.42], [-2.0, 2.42, 7.72], [-4.0, 1.23, 7.05], [-4.0, 0.01, 9.21], [-2.0, 4.25, 9.31], [-2.0, 2.81, 11.3], [-4.0, 1.39, 11.27], [-3.99, 0.0, 13.28], [-2.0, 4.24, 13.28], [-2.0, 2.82, 15.28], [-3.99, 1.41, 15.28], [-3.99, 0.0, 17.28], [-2.0, 4.24, 17.28], [-2.0, 2.82, 19.28], [-3.99, 1.41, 19.28], [-3.99, 0.0, 21.27], [-2.0, 4.24, 21.27], [-2.0, 2.82, 23.27], [-3.99, 1.41, 23.27], [-4.04, 5.64, 25.29], [-2.02, 4.23, 25.17], [-1.96, 2.59, 26.94], [-4.01, 1.35, 27.34], [-3.48, 5.52, 29.3], [-1.86, 3.95, 28.83], [-17.98, 2.42, 7.72], [-0.01, 1.23, 7.05], [-0.0, 0.01, 9.21], [-17.98, 4.25, 9.31], [-17.98, 2.81, 11.3], [-0.0, 1.39, 11.27], [-19.97, 0.0, 13.28], [-17.98, 4.24, 13.28], [-17.98, 2.82, 15.28], [0.0, 1.41, 15.28], [0.0, 0.0, 17.28], [-17.98, 4.24, 17.28], [-17.98, 2.82, 19.28], [-19.97, 1.41, 19.28], [0.0, 0.0, 21.27], [-17.98, 4.24, 21.27], [-17.98, 2.82, 23.27], [0.0, 1.41, 23.27], [-19.96, 5.57, 25.18], [-17.94, 4.23, 25.21], [-18.0, 2.74, 27.11], [-19.92, 1.25, 27.15], [-19.96, 5.35, 29.12], [-17.97, 3.82, 29.23], [-7.07, 5.57, 48.95], [-9.31, 3.78, 48.36], [-11.85, 5.27, 48.5], [-4.43, 3.87, 48.47], [-7.54, 3.63, 48.65], [-10.04, 5.43, 48.59], [-2.68, 3.72, 48.87], [-5.13, 5.51, 48.6], [-2.07, 2.64, 47.27], [-4.48, 0.77, 47.14], [-6.94, 2.68, 47.17], [-9.47, 0.83, 47.13], [-2.57, 0.64, 47.13], [-4.98, 2.66, 47.12], [-7.61, 0.93, 47.25], [-9.98, 2.66, 47.08], [-7.03, 5.51, 45.59], [-9.4, 3.58, 45.49], [-11.94, 5.44, 45.53], [-4.48, 3.64, 45.5], [-7.5, 3.48, 45.53], [-9.97, 5.46, 45.53], [-2.6, 3.7, 45.59], [-4.95, 5.5, 45.51], [-2.02, 2.66, 43.94], [-4.4, 0.74, 43.94], [-6.94, 2.62, 43.94], [-9.48, 0.79, 43.94], [-2.49, 0.65, 43.94], [-4.98, 2.62, 43.94], [-7.61, 0.89, 43.94], [-9.92, 2.66, 43.94], [-7.01, 5.48, 42.34], [-9.39, 3.56, 42.33], [-11.94, 5.44, 42.34], [-4.48, 3.62, 42.33], [-7.49, 3.48, 42.34], [-9.98, 5.45, 42.33], [-2.62, 3.71, 42.34], [-4.93, 5.49, 42.33], [-2.02, 2.66, 40.73], [-4.4, 0.74, 40.73], [-6.94, 2.62, 40.73], [-9.48, 0.79, 40.73], [-2.49, 0.65, 40.73], [-4.98, 2.62, 40.73], [-7.61, 0.89, 40.73], [-9.92, 2.66, 40.73], [-7.01, 5.48, 39.13], [-9.39, 3.56, 39.13], [-11.94, 5.44, 39.13], [-4.48, 3.62, 39.13], [-7.49, 3.48, 39.13], [-9.98, 5.45, 39.13], [-2.62, 3.71, 39.13], [-4.93, 5.49, 39.13], [-2.02, 2.66, 37.52], [-4.4, 0.74, 37.52], [-6.94, 2.62, 37.52], [-9.48, 0.79, 37.52], [-2.49, 0.65, 37.52], [-4.98, 2.62, 37.52], [-7.61, 0.89, 37.52], [-9.92, 2.66, 37.52], [-7.04, 5.51, 35.88], [-9.42, 3.6, 35.93], [-11.94, 5.46, 35.93], [-4.47, 3.61, 35.96], [-7.53, 3.5, 35.92], [-9.98, 5.49, 35.9], [-2.6, 3.7, 35.88], [-4.96, 5.46, 35.98], [-1.97, 2.63, 34.27], [-4.42, 0.72, 34.44], [-6.97, 2.68, 34.31], [-9.5, 0.89, 34.34], [-2.51, 0.61, 34.25], [-5.02, 2.59, 34.43], [-7.64, 0.94, 34.21], [-9.99, 2.75, 34.29], [-7.11, 5.6, 32.55], [-9.52, 3.74, 32.73], [-11.97, 5.52, 32.74], [-4.48, 3.54, 32.85], [-7.65, 3.6, 32.7], [-10.04, 5.63, 32.7], [-2.64, 3.66, 32.62], [-5.07, 5.35, 32.94], [-1.98, 2.55, 31.01], [-4.43, 0.81, 31.66], [-6.88, 2.73, 31.21], [-9.67, 1.17, 31.28], [-2.76, 0.56, 31.05], [-5.16, 2.4, 31.56], [-7.87, 1.17, 30.88], [-10.26, 2.96, 31.09], [-17.06, 5.57, 48.95], [-19.29, 3.78, 48.36], [-1.86, 5.27, 48.5], [-14.42, 3.87, 48.47], [-17.53, 3.63, 48.65], [-0.06, 5.43, 48.59], [-12.67, 3.72, 48.87], [-15.12, 5.51, 48.6], [-12.06, 2.64, 47.27], [-14.47, 0.77, 47.14], [-16.93, 2.68, 47.17], [-19.46, 0.83, 47.13], [-12.56, 0.64, 47.13], [-14.97, 2.66, 47.12], [-17.59, 0.93, 47.25], [-19.97, 2.66, 47.08], [-17.01, 5.51, 45.59], [-19.39, 3.58, 45.49], [-1.95, 5.44, 45.53], [-14.46, 3.64, 45.5], [-17.49, 3.48, 45.53], [-19.96, 5.46, 45.53], [-12.59, 3.7, 45.59], [-14.94, 5.5, 45.51], [-12.0, 2.66, 43.94], [-14.39, 0.74, 43.94], [-16.93, 2.62, 43.94], [-19.46, 0.79, 43.94], [-12.48, 0.65, 43.94], [-14.97, 2.62, 43.94], [-17.6, 0.89, 43.94], [-19.91, 2.66, 43.94], [-17.0, 5.48, 42.34], [-19.38, 3.56, 42.33], [-1.95, 5.44, 42.34], [-14.47, 3.62, 42.33], [-17.47, 3.48, 42.34], [-19.96, 5.45, 42.33], [-12.61, 3.71, 42.34], [-14.92, 5.49, 42.33], [-12.0, 2.66, 40.73], [-14.39, 0.74, 40.73], [-16.93, 2.62, 40.73], [-19.46, 0.79, 40.73], [-12.48, 0.65, 40.73], [-14.97, 2.62, 40.73], [-17.6, 0.89, 40.73], [-19.91, 2.66, 40.73], [-17.0, 5.48, 39.13], [-19.38, 3.56, 39.13], [-1.95, 5.44, 39.13], [-14.47, 3.62, 39.13], [-17.47, 3.48, 39.13], [-19.96, 5.45, 39.13], [-12.61, 3.71, 39.13], [-14.92, 5.49, 39.13], [-12.0, 2.66, 37.52], [-14.39, 0.74, 37.52], [-16.93, 2.62, 37.52], [-19.46, 0.79, 37.52], [-12.48, 0.65, 37.52], [-14.97, 2.62, 37.52], [-17.6, 0.89, 37.52], [-19.91, 2.66, 37.52], [-17.01, 5.47, 35.92], [-19.37, 3.56, 35.95], [-1.93, 5.43, 35.91], [-14.46, 3.62, 35.97], [-17.47, 3.47, 35.93], [-19.95, 5.44, 35.92], [-12.59, 3.73, 35.9], [-14.94, 5.47, 35.96], [-12.07, 2.69, 34.27], [-14.42, 0.73, 34.4], [-16.92, 2.6, 34.35], [-19.45, 0.77, 34.32], [-12.51, 0.67, 34.34], [-14.95, 2.6, 34.4], [-17.57, 0.86, 34.26], [-19.88, 2.63, 34.41], [-17.01, 5.45, 32.64], [-19.37, 3.5, 32.78], [-1.92, 5.36, 32.64], [-14.51, 3.57, 32.81], [-17.44, 3.44, 32.74], [-19.91, 5.37, 32.73], [-12.63, 3.78, 32.63], [-14.94, 5.42, 32.82], [-12.5, 2.92, 30.85], [-14.35, 0.73, 31.36], [-16.79, 2.59, 31.2], [-19.36, 0.81, 31.19], [-12.46, 0.84, 31.17], [-14.93, 2.46, 31.35], [-17.42, 0.88, 30.88], [-0.09, 2.44, 31.49]], "relaxed_positions_A": [[-13.99, 2.42, 7.72], [-15.99, 1.23, 7.05], [-15.98, 0.01, 9.21], [-13.98, 4.25, 9.31], [-13.98, 2.81, 11.3], [-15.98, 1.39, 11.27], [-15.98, 0.0, 13.28], [-13.98, 4.24, 13.28], [-13.98, 2.82, 15.28], [-15.98, 1.41, 15.28], [-15.98, 0.0, 17.28], [-13.98, 4.24, 17.28], [-13.98, 2.82, 19.28], [-15.98, 1.41, 19.28], [-15.98, 0.0, 21.27], [-13.98, 4.24, 21.27], [-13.98, 2.82, 23.27], [-15.98, 1.41, 23.27], [-15.94, 5.63, 25.27], [-13.95, 4.23, 25.3], [-14.11, 2.96, 27.4], [-16.0, 1.4, 27.26], [-16.68, 0.13, 29.25], [-14.18, 4.57, 29.28], [-9.99, 2.42, 7.72], [-11.99, 1.23, 7.05], [-11.99, 0.01, 9.21], [-9.99, 4.25, 9.31], [-9.99, 2.81, 11.3], [-11.99, 1.39, 11.27], [-11.98, 0.0, 13.28], [-9.99, 4.24, 13.28], [-9.99, 2.82, 15.28], [-11.98, 1.41, 15.28], [-11.98, 0.0, 17.28], [-9.99, 4.24, 17.28], [-9.99, 2.82, 19.28], [-11.98, 1.41, 19.28], [-11.98, 0.0, 21.27], [-9.99, 4.24, 21.27], [-9.99, 2.82, 23.27], [-11.98, 1.41, 23.27], [-12.01, 0.08, 25.36], [-10.0, 4.32, 25.33], [-10.0, 2.96, 27.37], [-11.99, 1.57, 27.44], [-12.11, 0.06, 29.39], [-9.97, 4.24, 29.59], [-6.0, 2.42, 7.72], [-8.0, 1.23, 7.05], [-7.99, 0.01, 9.21], [-6.0, 4.25, 9.31], [-5.99, 2.81, 11.3], [-7.99, 1.39, 11.27], [-7.99, 0.0, 13.28], [-5.99, 4.24, 13.28], [-5.99, 2.82, 15.28], [-7.99, 1.41, 15.28], [-7.99, 0.0, 17.28], [-5.99, 4.24, 17.28], [-5.99, 2.82, 19.28], [-7.99, 1.41, 19.28], [-7.99, 0.0, 21.27], [-5.99, 4.24, 21.27], [-5.99, 2.82, 23.27], [-7.99, 1.41, 23.27], [-7.98, 0.04, 25.3], [-6.01, 4.22, 25.3], [-5.92, 2.9, 27.39], [-8.02, 1.54, 27.27], [-7.73, 0.22, 29.25], [-5.93, 4.35, 29.42], [-2.0, 2.42, 7.72], [-4.0, 1.23, 7.05], [-4.0, 0.01, 9.21], [-2.0, 4.25, 9.31], [-2.0, 2.81, 11.3], [-4.0, 1.39, 11.27], [-3.99, 0.0, 13.28], [-2.0, 4.24, 13.28], [-2.0, 2.82, 15.28], [-3.99, 1.41, 15.28], [-3.99, 0.0, 17.28], [-2.0, 4.24, 17.28], [-2.0, 2.82, 19.28], [-3.99, 1.41, 19.28], [-3.99, 0.0, 21.27], [-2.0, 4.24, 21.27], [-2.0, 2.82, 23.27], [-3.99, 1.41, 23.27], [-4.03, 5.63, 25.29], [-2.02, 4.23, 25.18], [-1.95, 2.59, 26.94], [-4.0, 1.34, 27.35], [-3.44, 5.52, 29.31], [-1.82, 3.94, 28.83], [-17.98, 2.42, 7.72], [-0.01, 1.23, 7.05], [-0.0, 0.01, 9.21], [-17.98, 4.25, 9.31], [-17.98, 2.81, 11.3], [-0.0, 1.39, 11.27], [-19.97, 0.0, 13.28], [-17.98, 4.24, 13.28], [-17.98, 2.82, 15.28], [0.0, 1.41, 15.28], [0.0, 0.0, 17.28], [-17.98, 4.24, 17.28], [-17.98, 2.82, 19.28], [-19.97, 1.41, 19.28], [0.0, 0.0, 21.27], [-17.98, 4.24, 21.27], [-17.98, 2.82, 23.27], [0.0, 1.41, 23.27], [-19.95, 5.58, 25.18], [-17.94, 4.24, 25.21], [-18.0, 2.74, 27.11], [-19.92, 1.24, 27.15], [-19.95, 5.4, 29.16], [-17.97, 3.82, 29.23], [-7.06, 5.58, 48.97], [-9.3, 3.79, 48.38], [-11.84, 5.28, 48.52], [-4.42, 3.88, 48.49], [-7.53, 3.64, 48.67], [-10.03, 5.44, 48.61], [-2.67, 3.73, 48.89], [-5.12, 5.52, 48.62], [-2.06, 2.65, 47.29], [-4.47, 0.78, 47.15], [-6.93, 2.69, 47.19], [-9.46, 0.83, 47.15], [-2.56, 0.65, 47.15], [-4.97, 2.67, 47.14], [-7.6, 0.94, 47.27], [-9.97, 2.67, 47.1], [-7.02, 5.52, 45.61], [-9.39, 3.59, 45.5], [-11.93, 5.45, 45.55], [-4.47, 3.65, 45.52], [-7.49, 3.49, 45.55], [-9.96, 5.47, 45.54], [-2.59, 3.71, 45.61], [-4.94, 5.51, 45.53], [-2.01, 2.67, 43.96], [-4.39, 0.75, 43.96], [-6.93, 2.63, 43.96], [-9.47, 0.8, 43.96], [-2.48, 0.66, 43.96], [-4.97, 2.63, 43.96], [-7.6, 0.9, 43.96], [-9.91, 2.67, 43.96], [-7.0, 5.49, 42.35], [-9.38, 3.57, 42.35], [-11.93, 5.45, 42.35], [-4.47, 3.63, 42.35], [-7.48, 3.48, 42.35], [-9.97, 5.46, 42.35], [-2.61, 3.72, 42.35], [-4.92, 5.5, 42.35], [-2.01, 2.67, 40.75], [-4.39, 0.75, 40.75], [-6.93, 2.63, 40.75], [-9.47, 0.8, 40.75], [-2.48, 0.66, 40.75], [-4.97, 2.63, 40.75], [-7.6, 0.9, 40.75], [-9.91, 2.67, 40.75], [-7.0, 5.49, 39.15], [-9.38, 3.57, 39.15], [-11.93, 5.45, 39.15], [-4.47, 3.63, 39.15], [-7.48, 3.48, 39.15], [-9.97, 5.46, 39.14], [-2.61, 3.72, 39.15], [-4.92, 5.5, 39.15], [-2.01, 2.67, 37.54], [-4.39, 0.75, 37.54], [-6.93, 2.63, 37.54], [-9.47, 0.8, 37.54], [-2.48, 0.66, 37.54], [-4.97, 2.63, 37.54], [-7.6, 0.9, 37.54], [-9.91, 2.67, 37.54], [-7.04, 5.52, 35.87], [-9.42, 3.61, 35.93], [-11.92, 5.47, 35.94], [-4.46, 3.61, 35.98], [-7.53, 3.5, 35.93], [-9.97, 5.51, 35.91], [-2.58, 3.7, 35.9], [-4.96, 5.47, 36.0], [-1.96, 2.64, 34.26], [-4.42, 0.72, 34.45], [-6.96, 2.69, 34.31], [-9.5, 0.91, 34.34], [-2.51, 0.62, 34.28], [-5.01, 2.6, 34.46], [-7.64, 0.96, 34.22], [-10.0, 2.77, 34.3], [-7.11, 5.62, 32.53], [-9.52, 3.77, 32.73], [-11.97, 5.54, 32.74], [-4.49, 3.54, 32.86], [-7.65, 3.62, 32.71], [-10.04, 5.65, 32.71], [-2.64, 3.67, 32.64], [-5.09, 5.34, 32.96], [-1.99, 2.55, 31.02], [-4.44, 0.78, 31.66], [-6.87, 2.76, 31.21], [-9.69, 1.2, 31.27], [-2.76, 0.56, 31.08], [-5.17, 2.37, 31.61], [-7.89, 1.21, 30.87], [-10.27, 3.0, 31.09], [-17.05, 5.58, 48.97], [-19.28, 3.79, 48.38], [-1.85, 5.28, 48.52], [-14.41, 3.88, 48.49], [-17.52, 3.64, 48.67], [-0.05, 5.44, 48.61], [-12.66, 3.73, 48.89], [-15.11, 5.52, 48.62], [-12.05, 2.65, 47.29], [-14.46, 0.78, 47.15], [-16.92, 2.69, 47.19], [-19.44, 0.83, 47.15], [-12.55, 0.65, 47.15], [-14.96, 2.67, 47.14], [-17.58, 0.94, 47.27], [-19.96, 2.67, 47.1], [-17.0, 5.52, 45.61], [-19.38, 3.59, 45.5], [-1.94, 5.45, 45.55], [-14.45, 3.65, 45.52], [-17.48, 3.49, 45.55], [-19.95, 5.47, 45.54], [-12.58, 3.71, 45.61], [-14.93, 5.51, 45.53], [-11.99, 2.67, 43.96], [-14.38, 0.75, 43.96], [-16.92, 2.63, 43.96], [-19.45, 0.8, 43.96], [-12.47, 0.66, 43.96], [-14.96, 2.63, 43.96], [-17.59, 0.9, 43.96], [-19.9, 2.67, 43.96], [-16.99, 5.49, 42.35], [-19.37, 3.57, 42.35], [-1.94, 5.45, 42.35], [-14.46, 3.63, 42.35], [-17.46, 3.48, 42.35], [-19.95, 5.46, 42.35], [-12.6, 3.72, 42.35], [-14.91, 5.5, 42.35], [-11.99, 2.67, 40.75], [-14.38, 0.75, 40.75], [-16.92, 2.63, 40.75], [-19.45, 0.8, 40.75], [-12.47, 0.66, 40.75], [-14.96, 2.63, 40.75], [-17.59, 0.9, 40.75], [-19.9, 2.67, 40.75], [-16.99, 5.49, 39.15], [-19.37, 3.57, 39.15], [-1.94, 5.45, 39.15], [-14.46, 3.63, 39.15], [-17.46, 3.48, 39.15], [-19.95, 5.46, 39.14], [-12.6, 3.72, 39.15], [-14.91, 5.5, 39.15], [-11.99, 2.67, 37.54], [-14.38, 0.75, 37.54], [-16.92, 2.63, 37.54], [-19.45, 0.8, 37.54], [-12.47, 0.66, 37.54], [-14.96, 2.63, 37.54], [-17.59, 0.9, 37.54], [-19.9, 2.67, 37.54], [-17.01, 5.49, 35.93], [-19.36, 3.57, 35.97], [-1.92, 5.44, 35.92], [-14.46, 3.63, 35.98], [-17.46, 3.48, 35.95], [-19.93, 5.45, 35.95], [-12.57, 3.73, 35.92], [-14.93, 5.48, 35.98], [-12.09, 2.71, 34.26], [-14.42, 0.73, 34.4], [-16.9, 2.61, 34.36], [-19.44, 0.78, 34.34], [-12.52, 0.68, 34.35], [-14.93, 2.62, 34.42], [-17.55, 0.87, 34.27], [-19.88, 2.64, 34.44], [-17.04, 5.47, 32.63], [-19.36, 3.51, 32.82], [-1.9, 5.37, 32.65], [-14.52, 3.59, 32.81], [-17.44, 3.44, 32.75], [-19.89, 5.38, 32.77], [-12.64, 3.81, 32.63], [-14.97, 5.43, 32.84], [-12.53, 2.95, 30.83], [-14.36, 0.74, 31.38], [-16.78, 2.61, 31.19], [-19.38, 0.84, 31.2], [-12.47, 0.86, 31.18], [-14.92, 2.47, 31.37], [-17.42, 0.9, 30.89], [-0.12, 2.45, 31.56]], "largest_force_eV_per_A": 0.041}, "run_times": ["structure search with the learned potential PET-MAD and D3 (312 atoms): 485 s on 16 vCPUs (Intel Xeon).", "r²SCAN+rVV10 potentials and edges of a bulk crystal in our DFT code, 2 runs (2 to 8 atoms): 4 to 9 s each on 16 vCPUs (AMD EPYC, Intel Xeon).", "HSE06 band edges of a bulk crystal in our DFT code, 2 runs (2 to 8 atoms): 8 to 11 s each on 16 vCPUs (AMD EPYC, Intel Xeon).", "r²SCAN+rVV10 relaxation of a slab in our DFT code (312 atoms): 1,908 s on 60 vCPUs (AMD EPYC).", "r²SCAN+rVV10 single point of a slab in our DFT code (312 atoms): 397 s on 60 vCPUs (AMD EPYC).", "r²SCAN+rVV10 relaxation of a slab in our DFT code, 2 runs (120 to 192 atoms): 166 to 222 s each on 16 vCPUs (AMD EPYC).", "r²SCAN+rVV10 single point of a slab in our DFT code, 2 runs (120 to 192 atoms): 76 to 158 s each on 16 vCPUs (AMD EPYC)."]}